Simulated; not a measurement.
{"formula": "SrYAg2", "space_group": "Amm2", "property": "plasma frequency and Fermi velocity", "method": {"name": "r²SCAN", "program": "The DFT code and BoltzTraP2 26.3.1", "known_error": "In our tests on 28 metals, its plasma frequencies missed the measured ones by 13% in the median and were mostly too high, most of all in the magnets Fe and FeSn, at 1.7 and 2.6 times the measured."}, "notes": ["BoltzTraP2 interpolated the bands from 318 irreducible k-points. The sums over the Fermi surface are at 300 K, without spin–orbit coupling. The plasma frequency is Drude's, unscreened. All electrons are taken to have one mean free path λ, which isn't calculated. Correlations that make electrons heavier are left out."], "structure": {"cell": {"a": 4.886, "b": 3.957, "c": 11.369}, "sites": [["Sr", "2a", 0, 0, 0], ["Y", "2b", 0.5, 0, 0.2777], ["Ag", "2a", 0, 0, 0.7241], ["Ag", "2b", 0.5, 0, 0.571]], "relaxed_in": "r²SCAN", "starting_structure": "a guess, made by putting other elements into a known structure and scaling its cell"}, "values": {"plasma_frequency_eV": 3.54, "rms_fermi_velocity_1e5_m_per_s": 4.74, "resistivity_times_mean_free_path_1e-16_ohm_m2": 20.3, "lowest_plasma_frequency_eV": 3.05, "highest_plasma_frequency_eV": 3.91, "resistivity_times_mean_free_path_along_best_axis_1e-16_ohm_m2": 17.1, "resistivity_times_mean_free_path_along_worst_axis_1e-16_ohm_m2": 28.7}, "ground_state": {"method": "r²SCAN", "program": "dft", "energy_above_hull_meV_per_atom": 82, "magnetic_order": "none"}, "notes_on_the_results": {"notes": ["The plasma frequency is 3.91 eV along a, 3.61 along b and 3.05 along c, with a root mean square of 3.54. On their own k-mesh, these sums have 0.58 states per eV and atom at the Fermi level.", "The resistivity times λ is 17.1 × 10⁻¹⁶ Ω m² along a, 18.3 along b and 28.7 along c, with a harmonic mean of 20.3."]}, "run_times": {"this_property": ["r²SCAN single point with band energies, 3 runs (4 atoms, 420 k-points): from 45 s (bands at 320 k-points) to 70 s (bands at 318 k-points) on 4 vCPUs (Intel Xeon), summing to 3.0 min.", "BoltzTraP2, band interpolation and Boltzmann transport, 2 runs (4 atoms, 4 bands): 5 s (125 irreducible k-points) and 5 s (318 irreducible k-points) on 4 vCPUs (AMD EPYC).", "Together these used 12 vCPU-minutes."]}}